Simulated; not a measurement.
{"formula": "GdY15O24", "space_group": "C2", "property": "effective masses", "method": {"name": "r²SCAN without spin–orbit coupling or phonons, as the bare bands' conductivity masses, averaged over each edge's carriers at 300 K", "program": "The DFT code and BoltzTraP2 26.3.1", "known_error": "We have no test on magnets or on bands as narrow as its holes', whose masses depend strongly on the functional, and whose real carriers often hop as small polarons."}, "notes": ["A carrier's mass is the harmonic mean over directions.", "The distance to the next band is the least at one k-point, among the states within 0.1 eV of the edge.", "A density-of-states mass is that of one band with both spins which would hold as many carriers.", "Spin–orbit coupling on its heavy atoms can change the masses markedly.", "The moments are held in their order, which a real crystal may have lost at 300 K. Another order, even of nearly the same energy, can halve or double a heavy mass.", "Coordinates of k are in the reciprocal axes of the conventional cell.", "The remaining notes are on the crystal's structure and ground state.", "The gap in r²SCAN is typically 20 to 30% too narrow, by our tests.", "r²SCAN can choose the wrong magnetic order, or give one to a crystal that really has none."], "caution": "The crystal's structure or ground state is in some doubt; see the notes after the results.", "values": {"electron_mass_mₑ": 0.62, "electron_masses_by_direction_mₑ": {"at 9° from the normal to the bc plane": 0.62, "across that direction": 0.61}, "electron_density_of_states_mass_mₑ": 0.44, "effective_density_of_conduction_states_at_300_K_per_cm3": 7.4e+18, "conduction_bottom_at": "Γ", "distance_to_the_next_conduction_band_of_its_spin_eV": 0.44, "distance_to_the_conduction_bottom_of_the_other_spin_eV": 0.03, "hole_mass_mₑ": 6.0, "hole_masses_by_direction_mₑ": {"along b": 3.7, "at 17° from the normal to the bc plane": 7.4, "at 17° from c": 11}, "hole_density_of_states_mass_mₑ": 4.8, "effective_density_of_valence_states_at_300_K_per_cm3": 2.6e+20, "valence_top_at": "near k = (0.66, 0, −0.55)", "distance_to_the_next_valence_band_of_its_spin_eV": 0.0, "distance_to_the_valence_top_of_the_other_spin_eV": 0.1}, "structure": {"cell": {"a": 15.011, "b": 10.625, "c": 10.62, "beta": 134.96}, "sites": [["Gd", "2a", 0, -0.0004, 0], ["Y", "2a", 0, 0.5005, 0], ["Y", "2b", 0, 0.4352, 0.5], ["Y", "2b", 0, 0.9353, 0.5], ["Y", "4c", 0.0329, 0.2183, 0.7827], ["Y", "4c", 0.0325, 0.7172, 0.283], ["Y", "4c", 0.2494, 0.2171, 0.7489], ["Y", "4c", 0.2494, 0.4675, 0.5315], ["Y", "4c", 0.2498, 0.4679, 0.0327], ["Y", "4c", 0.2496, 0.7183, 0.7494], ["O", "4c", 0.1091, 0.0878, 0.7074], ["O", "4c", 0.1093, 0.3479, 0.0111], ["O", "4c", 0.1092, 0.5879, 0.5111], ["O", "4c", 0.1108, 0.8459, 0.2106], ["O", "4c", 0.1194, 0.3164, 0.4789], ["O", "4c", 0.1202, 0.6197, 0.9797], ["O", "4c", 0.12, 0.8165, 0.7607], ["O", "4c", 0.1213, 0.1201, 0.264], ["O", "4c", 0.1521, 0.3586, 0.7819], ["O", "4c", 0.1514, 0.5764, 0.2813], ["O", "4c", 0.1515, 0.8585, 0.5218], ["O", "4c", 0.1532, 0.0789, 0.0223]], "relaxed_in": "r²SCAN", "starting_structure": "a guess, made by putting other elements into another crystal's structure, and relaxing or resizing it with learned potentials"}, "ground_state": {"method": "r²SCAN", "program": "dft", "energy_above_hull_meV_per_atom": 0, "magnetic_order": "ferromagnetic", "kind_of_order_is_decided_in_this_method": false}, "notes_on_the_results": {"notes": ["The remaining notes are on the crystal's structure and ground state.", "The magnetic order is undecided, since the lowest states are too close to rank with confidence. The spins lie 9.2 Å or more apart and hardly couple, so they would be paramagnetic at all but the lowest temperatures."]}, "run_times": {"this_property": ["r²SCAN single point with band energies, 8 runs (40 atoms, 72 k-points, spin-polarised): from 67 s (bands at 1 k-point) to 7.0 min (bands at 234 k-points) on 16 vCPUs (AMD EPYC), summing to 34 min.", "BoltzTraP2, band interpolation and Boltzmann transport (40 atoms, 28 bands, 391 irreducible k-points): 7 s on 4 vCPUs (Intel Xeon).", "Together these used 9.0 vCPU-hours."]}}